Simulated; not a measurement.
{"material": "P-1 Fe₃Al₂Si₃(001) on R-3 ZnPdF₆(12-32)", "family": "junctions of semiconductors and insulators", "design": {"substrate": "ZnPdF6", "film": "Fe3Al2Si3", "fit": 1}, "method": "One abrupt interface between two stoichiometric slabs in vacuum, at 0 K, with the film strained to the substrate. Indices are on the axes of each space group's standard setting. Each crystal was relaxed beforehand in r²SCAN+rVV10 in VASP. The learned potential PET-MAD ranked its faces and endings, and with D3 chose the arrangement, and but for magnetic metals and some other magnets set the film's thinning and inner displacements and each slab's far face, which DFT holds as they are. r²SCAN+rVV10 in our DFT code (PAW, 480 eV, dipole correction) relaxed up to 6 Å on each side of the interface, and the same atoms of each slab alone, for up to three pairs of endings. The values are those of the pair with the highest work of separation less the cost of its two cuts, which is the potential's less what the bare slabs gain in DFT. Band edges are those of the unstrained bulk crystals in HSE06, plus any spin–orbit shift from r²SCAN in VASP, lined up by the atoms' potentials in each slab's middle, and followed to the interface along any field there.", "check_against_measurements": {"summary": "The valence offsets were compared with published measurements on 103 pairs, whatever face was measured, and the conduction offsets on 40, many of them derived from measured gaps. They were 0.91 and 0.93 eV off (root mean square). Half of the valence offsets were within 0.38 eV, but 19 missed by over 1 eV, and the worst by 3.9 eV. Sorted afterwards, those with a face that is said to be made neutral by a partly filled plane, or with a warning of a field, did no better than predicting no change, and those with a gap of over 6 eV were about 1.2 eV off. The work and the dipole are unchecked. About a fifth of the library was added after this comparison: most of its magnets, ordered alloys and semimetals, every crystal of over 24 atoms, and those with Pr, Nd or a noble gas.", "properties": {"valence offset": {"bar": "missed, with a mean error in a change of 0.92 eV, against a bar of 0.35 and 1.76 for predicting no change", "least_change_taken_as_resolved": "0.95 eV"}, "conduction offset": {"bar": "missed, with a mean error in a change of 0.70 eV, against a bar of 0.35 and 1.42 for predicting no change", "least_change_taken_as_resolved": "0.95 eV"}}}, "known_limit": "Our DFT code often warns that a k-mesh, which is shifted off Γ, lacks the crystal's symmetry. For 107 bulk crystals with that warning, the HSE06 gaps were within 0.1 eV of VASP's. Its effect on the slabs is untested.", "warnings": ["Nothing tests how far the two crystals would react in time, or whether this interface could be grown. Other faces, endings or oxygen contents can give very different values."], "caution": "Some of these results are doubtful; see the notes after them.", "substrate": {"formula": "ZnPdF6", "space_group": "R-3", "lattice_lengths_A": [4.864, 4.864, 13.649], "face": "(12-32)", "cells_in_the_ending": 1, "outer_planes_before_relaxing": "F₂, F at 0.5 Å, ZnPdF at 1.4 Å, F at 1.6 Å (the cut goes through a plane of F₂, and leaves it partly filled, with F)", "on_the_relaxed_bare_face": "each element's outermost atom lies at a depth of 0.0 Å for F, 1.3 Å for Pd and 1.6 Å for Zn", "hse06_gap_eV": 3.9, "r2scan_rvv10_gap_without_spin_orbit_coupling_eV": 2.19, "spin_orbit_coupling_included": true, "bare_ionisation_energy_eV": 11.09, "bare_electron_affinity_eV": 7.19}, "film": {"formula": "Fe3Al2Si3", "space_group": "P-1", "lattice_lengths_A": [4.556, 6.258, 7.379], "face": "(001)", "cells_in_the_ending": 1, "outer_planes_before_relaxing": "Al, Fe at 0.7 Å, Si at 1.1 Å, FeAl at 2.1 Å", "on_the_relaxed_bare_face": "each element's outermost atom lies at a depth of 0.0 Å for Al, 0.4 Å for Fe and 0.8 Å for Si", "note": "The lattice lengths are the unstrained crystal's, and the bare levels the strained film's.", "hse06_gap_eV": 1.0, "r2scan_rvv10_gap_without_spin_orbit_coupling_eV": 0.41, "spin_orbit_coupling_included": false, "bare_ionisation_energy_eV": 4.68, "bare_electron_affinity_eV": 3.68}, "fit": "2 cells of Fe₃Al₂Si₃(001) on 1 of ZnPdF₆(12-32), with [110] along [2-201], in 60.1 Å² and 224 atoms; the film is strained by +4.6% and +2.6% in the plane and −1.8% along its normal", "values": {"valence_offset_eV": 2.92, "conduction_offset_eV": 0.02, "work_of_separation_J_per_m2": 5.13, "shortest_distance_across_A": 1.67, "interface_dipole_eV": -3.5, "alignment": "between types I and II, as the two conduction edges are nearly level"}, "standard_errors": {}, "definitions": {"valence_offset_eV": "The film's valence edge less the substrate's.", "conduction_offset_eV": "The film's conduction edge less the substrate's.", "work_of_separation_J_per_m2": "The energy to part the interface into two relaxed slabs, with the film still strained.", "shortest_distance_across_A": "The shortest distance between an atom of the substrate and one of the film.", "interface_dipole_eV": "How far joining raises the film's levels against the substrate's, from where a common vacuum level puts them."}, "search": ["the learned potential PET-MAD, with D3's dispersion, relaxed 32 placings, and has a work of separation of 5.39 J/m² for this one", "ZnPdF₆ ends, before relaxing and in one cell of its face, in F₂, F at 0.5 Å, ZnPdF at 1.4 Å, F at 1.6 Å (the cut goes through a plane of F₂, and leaves it partly filled, with F)", "Fe₃Al₂Si₃ ends, before relaxing and in one cell of its face, in Al, Fe at 0.7 Å, Si at 1.1 Å, FeAl at 2.1 Å"], "other_endings": [], "bonding": "shortest distance across 1.67 Å (Al–F, the film's atom first); contacts within 1.17 times their covalent radii and 0.7 Å of both atoms' shortest: Al–F 13.3 per nm² at 1.67–1.90 Å, Si–F 1.7 per nm² at 1.75 Å, Fe–F 6.7 per nm² at 1.93–1.99 Å, Si–Pd 1.7 per nm² at 2.34 Å, Al–Pd 1.7 per nm² at 2.42 Å, Fe–Pd 1.7 per nm² at 2.61 Å", "structure": {"cell_A": [[7.228, 0.0, 0.0], [2.592, 8.318, 0.0], [0.0, 0.0, 60.48]], "symbols": "F F F Zn Pd F F F F F F Zn Pd F F F F F F Zn Pd F F F F F F Zn Pd F F F F F F Zn Pd F F F F F F Zn Pd F F F F F F Zn Pd F F F F F F Zn Pd F F F F F F Zn Pd F F F F F F Zn Pd F F F F F F Zn Pd F F F F F F Zn Pd F F F Al Fe Si Fe Al Si Fe Si Si Fe Si Al Fe Si Fe Al Al Fe Si Fe Al Si Fe Si Si Fe Si Al Fe Si Fe Al Al Fe Si Fe Al Si Fe Si Si Fe Si Al Fe Si Fe Al Al Fe Si Fe Al Si Fe Si Si Fe Si Al Fe Si Fe Al Al Fe Si Fe Al Si Fe Si Si Fe Si Al Fe Si Fe Al Al Fe Si Fe Al Si Fe Si Si Fe Si Al Fe Si Fe Al Al Fe Si Fe Al Si Fe Si Si Fe Si Al Fe Si Fe Al Al Fe Si Fe Al Si Fe Si Si Fe Si Al Fe Si Fe Al", "substrate_atoms": 96, "positions_from_the_learned_potential_A": [[2.36, 7.28, 6.83], [2.71, 4.64, 6.9], [7.51, 5.69, 7.53], [5.9, 6.2, 8.48], [2.14, 5.93, 8.09], [3.2, 2.37, 8.48], [6.15, 8.08, 8.26], [4.0, 6.15, 8.67], [1.12, 0.74, 8.95], [8.7, 7.31, 9.35], [1.88, 4.56, 9.48], [6.59, 0.81, 9.83], [2.91, 0.96, 9.65], [6.6, 5.48, 10.11], [6.84, 2.77, 9.98], [4.71, 1.13, 10.32], [4.45, 3.93, 10.52], [2.25, 2.13, 10.99], [5.26, 7.72, 10.86], [2.58, 4.09, 11.26], [6.2, 4.04, 11.31], [7.28, 0.41, 11.61], [2.96, 6.03, 11.58], [7.97, 4.21, 12.05], [7.72, 7.12, 12.08], [5.54, 5.34, 12.55], [5.84, 2.61, 12.52], [5.85, 7.32, 12.78], [9.48, 7.3, 12.84], [3.27, 3.63, 13.11], [3.62, 0.93, 13.14], [4.01, 7.51, 13.56], [1.17, 2.01, 13.64], [6.2, 0.28, 14.06], [1.91, 5.89, 14.09], [6.55, 2.23, 14.37], [2.93, 2.23, 14.37], [6.55, 6.88, 14.66], [6.9, 4.18, 14.69], [4.7, 2.44, 15.11], [4.44, 5.26, 15.19], [2.24, 3.52, 15.61], [2.59, 0.82, 15.64], [2.59, 5.47, 15.92], [6.21, 5.47, 15.92], [7.23, 1.81, 16.21], [2.94, 7.42, 16.24], [7.97, 5.69, 16.66], [5.13, 0.19, 16.74], [5.52, 6.77, 17.16], [5.86, 4.07, 17.19], [3.27, 0.4, 17.47], [6.89, 0.4, 17.47], [3.27, 5.06, 17.76], [3.62, 2.35, 17.79], [1.42, 0.62, 18.21], [1.17, 3.44, 18.29], [6.2, 1.7, 18.71], [9.14, 7.31, 18.74], [6.55, 3.65, 19.02], [2.93, 3.65, 19.02], [6.55, 8.3, 19.31], [6.9, 5.6, 19.34], [4.7, 3.86, 19.76], [4.44, 6.68, 19.84], [2.24, 4.95, 20.26], [2.59, 2.24, 20.29], [2.63, 6.87, 20.6], [6.22, 6.89, 20.53], [7.16, 3.27, 20.93], [0.22, 0.56, 20.87], [7.98, 7.0, 21.35], [5.06, 1.6, 21.49], [5.55, 8.27, 21.77], [5.77, 5.52, 21.84], [3.22, 1.92, 22.13], [6.83, 1.81, 22.18], [3.39, 6.85, 22.52], [3.73, 3.79, 22.46], [1.37, 1.93, 22.94], [8.54, 4.89, 23.2], [6.27, 3.08, 23.59], [6.37, 0.41, 23.7], [6.66, 4.97, 23.45], [3.03, 4.58, 24.08], [3.22, 0.84, 24.17], [6.08, 6.48, 24.45], [4.76, 4.33, 25.21], [3.55, 7.84, 25.22], [2.47, 5.12, 26.01], [3.23, 2.79, 26.64], [4.76, 7.67, 23.54], [5.79, 8.19, 26.76], [7.67, 1.78, 26.14], [5.27, 1.38, 25.82], [8.71, 7.47, 26.45], [8.8, 6.28, 53.65], [5.09, 0.08, 53.27], [7.72, 4.16, 52.93], [6.46, 6.35, 52.2], [6.22, 1.8, 52.11], [8.42, 7.41, 51.41], [1.55, 4.8, 50.93], [6.26, 4.77, 50.67], [5.42, 7.04, 50.24], [2.93, 7.05, 49.88], [5.55, 0.43, 49.36], [7.96, 5.8, 48.92], [7.55, 1.35, 48.65], [3.85, 7.59, 47.85], [8.75, 7.69, 47.47], [6.32, 7.37, 47.43], [4.79, 1.31, 46.76], [7.28, 5.16, 46.72], [7.26, 1.1, 46.34], [3.59, 7.33, 45.54], [8.06, 7.05, 45.28], [7.88, 4.13, 44.78], [5.91, 5.78, 44.31], [5.75, 1.63, 43.94], [2.55, 8.03, 43.57], [7.3, 8.04, 43.2], [7.66, 5.52, 42.73], [5.17, 6.76, 42.23], [2.4, 6.49, 41.97], [5.68, 0.24, 41.17], [8.26, 4.49, 40.79], [0.92, 0.02, 40.76], [6.89, 6.44, 40.08], [6.79, 1.97, 40.04], [2.14, 6.23, 39.66], [8.01, 8.3, 38.86], [7.57, 3.86, 38.6], [7.39, 0.94, 38.1], [3.1, 6.74, 37.64], [7.86, 6.76, 37.27], [4.38, 0.68, 36.89], [6.81, 4.85, 36.52], [4.85, 6.49, 36.06], [9.59, 7.73, 35.55], [6.82, 7.45, 35.29], [7.78, 5.36, 34.49], [5.45, 5.46, 34.11], [5.35, 0.98, 34.08], [4.08, 7.41, 33.4], [8.9, 7.09, 33.36], [6.56, 7.2, 32.99], [7.49, 5.1, 32.17], [7.1, 0.67, 31.9], [2.25, 6.06, 31.44], [7.49, 7.69, 30.95], [4.93, 7.72, 30.63], [6.42, 5.82, 30.15], [6.23, 1.63, 29.88], [9.24, 7.47, 29.41], [4.03, 0.44, 28.92], [6.23, 4.18, 28.62], [5.03, 6.35, 27.92], [2.71, 6.38, 27.54], [6.68, 0.42, 25.38], [3.89, 2.12, 53.65], [2.77, 4.24, 53.27], [5.4, 8.32, 52.93], [1.55, 2.19, 52.2], [3.91, 5.96, 52.11], [3.51, 3.25, 51.41], [3.87, 0.64, 50.93], [1.35, 0.61, 50.67], [7.74, 2.88, 50.24], [5.24, 2.89, 49.88], [3.23, 4.58, 49.36], [3.05, 1.64, 48.92], [5.23, 5.51, 48.65], [6.17, 3.43, 47.85], [3.84, 3.53, 47.47], [1.41, 3.21, 47.43], [2.47, 5.47, 46.76], [2.37, 1.0, 46.72], [4.95, 5.26, 46.34], [5.9, 3.17, 45.54], [3.15, 2.9, 45.28], [5.56, 8.29, 44.78], [1.0, 1.62, 44.31], [3.44, 5.79, 43.94], [4.87, 3.87, 43.57], [2.39, 3.88, 43.2], [2.74, 1.36, 42.73], [7.48, 2.6, 42.23], [4.72, 2.33, 41.97], [3.36, 4.4, 41.17], [3.35, 0.33, 40.79], [5.83, 4.18, 40.76], [1.98, 2.28, 40.08], [4.48, 6.13, 40.04], [4.46, 2.07, 39.66], [3.1, 4.14, 38.86], [5.25, 8.02, 38.6], [5.07, 5.1, 38.1], [5.42, 2.59, 37.64], [2.95, 2.6, 37.27], [2.06, 4.84, 36.89], [1.9, 0.69, 36.52], [7.17, 2.33, 36.06], [4.68, 3.57, 35.55], [1.91, 3.29, 35.29], [2.87, 1.2, 34.49], [0.54, 1.3, 34.11], [3.03, 5.14, 34.08], [6.4, 3.25, 33.4], [3.99, 2.93, 33.36], [1.65, 3.04, 32.99], [2.6, 0.95, 32.18], [4.76, 4.82, 31.92], [4.6, 1.88, 31.48], [2.56, 3.6, 30.96], [7.26, 3.54, 30.61], [1.61, 1.73, 30.12], [3.95, 5.8, 29.9], [4.29, 3.25, 29.44], [1.56, 4.72, 28.86], [1.34, 0.1, 28.71], [7.26, 2.21, 27.88], [4.91, 2.14, 27.57], [4.03, 4.34, 26.8]], "relaxed_positions_A": [[2.36, 7.28, 6.83], [2.71, 4.64, 6.9], [7.51, 5.69, 7.53], [5.9, 6.2, 8.48], [2.14, 5.93, 8.09], [3.2, 2.37, 8.48], [6.15, 8.08, 8.26], [4.0, 6.15, 8.67], [1.12, 0.74, 8.95], [8.7, 7.31, 9.35], [1.88, 4.56, 9.48], [6.59, 0.81, 9.83], [2.91, 0.96, 9.65], [6.6, 5.48, 10.11], [6.84, 2.77, 9.98], [4.71, 1.13, 10.32], [4.45, 3.93, 10.52], [2.25, 2.13, 10.99], [5.26, 7.72, 10.86], [2.58, 4.09, 11.26], [6.2, 4.04, 11.31], [7.28, 0.41, 11.61], [2.96, 6.03, 11.58], [7.97, 4.21, 12.05], [7.72, 7.12, 12.08], [5.54, 5.34, 12.55], [5.84, 2.61, 12.52], [5.85, 7.32, 12.78], [9.48, 7.3, 12.84], [3.27, 3.63, 13.11], [3.62, 0.93, 13.14], [4.01, 7.51, 13.56], [1.17, 2.01, 13.64], [6.2, 0.28, 14.06], [1.91, 5.89, 14.09], [6.55, 2.23, 14.37], [2.93, 2.23, 14.37], [6.55, 6.88, 14.66], [6.9, 4.18, 14.69], [4.7, 2.44, 15.11], [4.44, 5.26, 15.19], [2.24, 3.52, 15.61], [2.59, 0.82, 15.64], [2.59, 5.47, 15.92], [6.21, 5.47, 15.92], [7.23, 1.81, 16.21], [2.94, 7.42, 16.24], [7.97, 5.69, 16.66], [5.13, 0.19, 16.74], [5.52, 6.77, 17.16], [5.86, 4.07, 17.19], [3.27, 0.4, 17.47], [6.89, 0.4, 17.47], [3.27, 5.06, 17.76], [3.62, 2.35, 17.79], [1.42, 0.62, 18.21], [1.17, 3.44, 18.29], [6.2, 1.7, 18.71], [9.14, 7.31, 18.74], [6.55, 3.65, 19.02], [2.93, 3.65, 19.02], [6.55, 8.3, 19.31], [6.9, 5.6, 19.34], [4.7, 3.86, 19.76], [4.44, 6.68, 19.84], [2.24, 4.95, 20.26], [2.59, 2.24, 20.29], [2.62, 6.87, 20.67], [6.2, 6.89, 20.53], [7.17, 3.4, 20.86], [0.24, 0.51, 20.8], [7.94, 7.03, 21.35], [5.02, 1.59, 21.43], [5.5, 8.24, 21.71], [5.74, 5.52, 21.8], [3.26, 1.91, 22.2], [6.81, 1.77, 22.12], [3.39, 6.83, 22.57], [3.66, 3.8, 22.46], [1.36, 1.87, 22.9], [8.53, 4.98, 23.3], [6.27, 3.06, 23.56], [6.25, 0.28, 23.78], [6.64, 4.92, 23.38], [3.05, 4.6, 24.1], [3.32, 0.92, 24.0], [6.01, 6.44, 24.36], [4.78, 4.3, 25.19], [3.63, 8.06, 25.24], [2.63, 5.19, 26.04], [3.22, 2.82, 26.62], [4.76, 7.74, 23.54], [5.6, 8.26, 26.89], [7.54, 1.77, 26.4], [5.2, 1.32, 25.91], [8.76, 7.42, 26.46], [8.65, 6.25, 53.75], [4.94, 0.05, 53.38], [7.58, 4.13, 53.04], [6.31, 6.32, 52.31], [6.08, 1.77, 52.22], [8.27, 7.38, 51.51], [1.41, 4.77, 51.04], [6.12, 4.74, 50.78], [5.28, 7.01, 50.35], [2.78, 7.02, 49.98], [5.4, 0.39, 49.47], [7.82, 5.77, 49.02], [7.4, 1.32, 48.76], [3.7, 7.56, 47.95], [8.6, 7.65, 47.58], [6.18, 7.34, 47.54], [4.64, 1.28, 46.86], [7.14, 5.13, 46.82], [7.12, 1.07, 46.45], [3.44, 7.3, 45.65], [7.91, 7.02, 45.39], [7.73, 4.1, 44.88], [5.76, 5.75, 44.42], [5.61, 1.6, 44.05], [2.4, 8.0, 43.67], [7.16, 8.01, 43.31], [7.51, 5.49, 42.84], [5.02, 6.73, 42.34], [2.25, 6.46, 42.08], [5.53, 0.21, 41.28], [8.11, 4.46, 40.9], [0.78, -0.02, 40.86], [6.75, 6.41, 40.19], [6.65, 1.94, 40.15], [1.99, 6.2, 39.77], [7.86, 8.27, 38.97], [7.42, 3.83, 38.71], [7.24, 0.91, 38.21], [2.96, 6.71, 37.74], [7.71, 6.73, 37.37], [4.23, 0.65, 36.99], [6.67, 4.82, 36.63], [4.7, 6.46, 36.16], [9.44, 7.7, 35.66], [6.67, 7.42, 35.4], [7.63, 5.33, 34.6], [5.3, 5.43, 34.22], [5.2, 0.95, 34.19], [3.94, 7.37, 33.51], [8.75, 7.06, 33.47], [6.41, 7.16, 33.09], [7.34, 5.08, 32.27], [6.96, 0.65, 32.01], [2.09, 6.03, 31.54], [7.36, 7.67, 31.07], [4.82, 7.67, 30.75], [6.3, 5.79, 30.29], [6.13, 1.63, 29.96], [9.13, 7.44, 29.54], [3.92, 0.4, 29.08], [6.02, 4.24, 28.69], [4.95, 6.33, 28.05], [2.61, 6.35, 27.64], [6.63, 0.42, 25.41], [3.74, 2.09, 53.75], [2.62, 4.21, 53.38], [5.26, 8.29, 53.04], [1.4, 2.16, 52.31], [3.76, 5.93, 52.22], [3.36, 3.22, 51.51], [3.73, 0.61, 51.04], [1.21, 0.58, 50.78], [7.6, 2.85, 50.35], [5.1, 2.86, 49.98], [3.09, 4.55, 49.47], [2.91, 1.61, 49.02], [5.09, 5.48, 48.76], [6.02, 3.4, 47.95], [3.69, 3.5, 47.58], [1.27, 3.18, 47.54], [2.33, 5.44, 46.86], [2.23, 0.97, 46.82], [4.8, 5.23, 46.45], [5.76, 3.14, 45.65], [3.0, 2.86, 45.39], [5.41, 8.26, 44.88], [0.85, 1.59, 44.42], [3.29, 5.76, 44.05], [4.72, 3.84, 43.67], [2.25, 3.85, 43.31], [2.6, 1.33, 42.84], [7.34, 2.57, 42.34], [4.57, 2.3, 42.08], [3.21, 4.37, 41.28], [3.2, 0.3, 40.9], [5.69, 4.14, 40.86], [1.84, 2.25, 40.19], [4.33, 6.1, 40.15], [4.31, 2.04, 39.77], [2.95, 4.11, 38.97], [5.1, 7.99, 38.71], [4.92, 5.07, 38.21], [5.27, 2.55, 37.74], [2.8, 2.57, 37.37], [1.91, 4.81, 36.99], [1.76, 0.66, 36.63], [7.02, 2.3, 36.16], [4.53, 3.54, 35.66], [1.76, 3.26, 35.4], [2.72, 1.17, 34.6], [0.39, 1.27, 34.22], [2.88, 5.11, 34.19], [6.26, 3.22, 33.51], [3.84, 2.9, 33.47], [1.5, 3.0, 33.09], [2.45, 0.92, 32.29], [4.6, 4.79, 32.03], [4.44, 1.86, 31.56], [2.4, 3.56, 31.06], [7.16, 3.51, 30.7], [1.46, 1.68, 30.21], [3.81, 5.77, 29.98], [4.13, 3.23, 29.53], [1.51, 4.67, 28.98], [1.27, -0.01, 28.83], [6.95, 2.33, 27.95], [4.7, 2.07, 27.68], [4.12, 4.33, 26.8]], "largest_force_eV_per_A": 0.051}, "notes_on_the_results": {"warnings": ["ZnPdF₆'s bare levels, and so the dipole, are those of its partly filled plane, and may be far from a real surface's. So may the line-up, where the crystals hardly bond.", "Alone, the slab of Fe₃Al₂Si₃ has states deep in its gap, as a face that isn't fully reconstructed does. Its bare levels, the dipole and the work may therefore be far from a real surface's, and so may the line-up where the crystals hardly bond.", "The joined cell has next to no gap in r²SCAN, so the offsets depend on how the states there are filled.", "The joined cell has rearranged, moving an atom of F in ZnPdF₆ by 2.9 Å and an atom of Al in Fe₃Al₂Si₃ by 1.7 Å, and another search could end elsewhere.", "The crystals have begun to react or mix, and the values include that. These atoms have lost at least half of their shortest bonds to their own crystal, and are bonded to the other: 3 F of ZnPdF₆ (from Zn to Al), 4 F of ZnPdF₆ (from Pd to Al), 1 Pd of ZnPdF₆ (from F to Si), 1 F of ZnPdF₆ (from Pd to Si) and 1 Al of Fe₃Al₂Si₃ (from Fe to F)."]}, "run_times": ["structure search with the learned potential PET-MAD and D3 (224 atoms): 783 s on 16 vCPUs (AMD EPYC).", "r²SCAN+rVV10 potentials and edges of a bulk crystal in our DFT code, 2 runs (8 to 16 atoms): 7 to 8 s each on 16 vCPUs (AMD EPYC).", "HSE06 band edges of a bulk crystal in our DFT code, 2 runs (8 to 16 atoms): 9 to 15 s each on 16 vCPUs (AMD EPYC).", "r²SCAN+rVV10 relaxation of a slab in our DFT code, 3 runs (96 to 224 atoms): 101 to 951 s each on 16 vCPUs (AMD EPYC, Intel Xeon).", "r²SCAN+rVV10 single point of a slab in our DFT code, 3 runs (96 to 224 atoms): 93 to 842 s each on 16 vCPUs (AMD EPYC, Intel Xeon)."]}